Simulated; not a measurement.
{"property": "segregation of a dopant, solute or vacancy to a planar fault", "host": "InP", "host_structure": "zinc-blende", "fault": "coherent twin boundary on (1 1 1)", "guest": "Si on a site of In, at a charge of +1", "series": ["Guests on sites of In at the coherent twin boundary on (1 1 1) in zinc-blende InP"], "definition": "A segregation energy is that of the cell with the guest at a site, less that with it at the reference, 8.2 Å from the fault's middle. A negative one means that the fault binds the guest. The twin is a rotated one, which keeps the crystal's polarity. The cell has a uniform background of opposite charge, and no free carriers. The record is for this charge alone, which needn't be the stable one. The fault is polar: in r²SCAN an electron's potential energy steps by +0.015 eV across it, as the height rises towards the cation face. So a positive guest lies 0.015 eV higher anywhere below the fault, until free carriers screen the step. Its energies are shifted to count from the crystal on the other side, with the repeated cell's own field taken out. Every method takes r²SCAN's step, so they agree more than they otherwise would. ", "method": "r²SCAN in VASP 6.6.1, with plane waves and PAW, in a fixed periodic cell of 240 sites, in which the faults lie 17 Å apart and the guest 14.6 Å from its images. The learned potential PET-MAD, which knows no charge, relaxed 20 starts, with the guest or its neighbours pushed off each site. r²SCAN relaxed every atom, from each ideal site, shaken and without symmetry. It took the PAW files P, In and Si, and our own optimiser moved the atoms. Any Bader charges are critic2's, on VASP's grid, and any moments are within the PAW spheres. The plane waves had a cutoff of 350 eV, with Gaussian smearing of 0.01 eV, and energies are taken to zero width. The k-mesh was 2×2×1, shifted off Γ. Each final structure was run with and without spin, unless it had closed shells and a gap of over 0.4 eV, and the lower state kept. HSE06 and PBEsol repeated the main sites as single points on r²SCAN's structures, at 350 and 350 eV. The structures were scaled by 0.998 for PBEsol, which brings the pure host to that functional's own volume. HSE06 began from r²SCAN's spin, at the one k-point (¼, ¼, ¼) and with a coarser grid for the orbitals, and its energies add r²SCAN's change from those to its own mesh and grid. There is no spin–orbit coupling, and no vibration or temperature. Neighbours are listed out to 3.14 Å, or to 1.22 times the nearest one's distance if that is more. The clean fault's and the perfect crystal's values are from smaller cells, with their own meshes and cutoffs. VASP's warning BRMIX is harmless where it comes from starting a charged cell with neutral atoms' densities.", "known_errors": "No segregation energy has been checked against a measurement. Wider or longer cells moved ten guests' energies by 0.003 eV (3%) on average, and at most by 0.019. A search with about three times the starts, and harder shakes, changed one of 32 cases drawn at random by over 0.01 eV: an interstitial H, by 0.08. None of those guests had a lone pair. Any checks and tests that are quoted were made in another program, our DFT code, on like cells. On 33 cases in semiconductors, the two programs' segregation energies differed on average by 0.005 eV (2%) in r²SCAN and 0.004 (2%) in HSE06, and at most by 0.04 of 1.5 eV.", "segregation_energy_on_the_site_nearest_the_fault's_middle_eV": {"r2SCAN": 0.037, "HSE06": 0.034, "PBEsol": 0.031}, "agreement": "The methods agree on the sign. They span 0.006, or 18% of their mean size.", "lowest_site_near_the_fault": {"height_ang": 2.15, "segregation_energy_eV": {"r2SCAN": -0.01, "HSE06": -0.011, "PBEsol": -0.013}}, "sites": [{"height_ang": -1.29, "segregation_energy_eV": {"r2SCAN": 0.037, "HSE06": 0.034, "PBEsol": 0.031}, "r2SCAN": {"without_the_guest": {"stacking": "hexagonal", "neighbours_ang": "3 P at 2.576, 1 P at 2.582"}, "neighbours_ang": "3 P at 2.309, 1 P at 2.316", "move_off_the_site_ang": 0.0, "bader_charge_e": 1.7, "gap_on_a_mesh_that_misses_the_band_edges_eV": 1.54}}, {"height_ang": 2.15, "segregation_energy_eV": {"r2SCAN": -0.01, "HSE06": -0.011, "PBEsol": -0.013}, "r2SCAN": {"without_the_guest": {"stacking": "cubic", "neighbours_ang": "4 P at 2.574"}, "neighbours_ang": "1 P at 2.303, 3 P at 2.308", "move_off_the_site_ang": 0.0, "bader_charge_e": 1.8, "gap_on_a_mesh_that_misses_the_band_edges_eV": 1.55}}, {"height_ang": -4.73, "segregation_energy_eV": {"r2SCAN": 0.018}, "r2SCAN": {"without_the_guest": {"stacking": "cubic", "neighbours_ang": "4 P at 2.575"}, "neighbours_ang": "1 P at 2.304, 3 P at 2.310", "move_off_the_site_ang": 0.0, "bader_charge_e": 1.8, "gap_on_a_mesh_that_misses_the_band_edges_eV": 1.54}}, {"height_ang": 5.58, "segregation_energy_eV": {"r2SCAN": -0.001}, "r2SCAN": {"without_the_guest": {"stacking": "cubic", "neighbours_ang": "4 P at 2.575"}, "neighbours_ang": "1 P at 2.304, 3 P at 2.310", "move_off_the_site_ang": 0.0, "bader_charge_e": 1.8, "gap_on_a_mesh_that_misses_the_band_edges_eV": 1.54}}, {"height_ang": -8.16, "role": "the reference", "stands_at_eV": 0.015, "r2SCAN": {"without_the_guest": {"stacking": "cubic", "neighbours_ang": "4 P at 2.575"}, "neighbours_ang": "1 P at 2.304, 3 P at 2.310", "move_off_the_site_ang": 0.0, "bader_charge_e": 1.8, "gap_on_a_mesh_that_misses_the_band_edges_eV": 1.54}}], "clean_fault_r2SCAN": {"energy_mJ_per_m2": 8.3, "expansion_along_the_normal_ang": 0.007, "volume_for_each_site_ang3": 26.29}, "perfect_crystal_r2SCAN": {"space_group": "F-43m (216)", "unstrained_cell_to_which_the_indices_refer": {"a_ang": 5.946, "b_ang": 5.946, "c_ang": 5.946, "alpha": 90.0, "beta": 90.0, "gamma": 90.0}, "bulk_modulus_at_fixed_shape_and_sites_GPa": 70, "unstrained_gap_on_its_own_denser_mesh_eV": 0.94}, "structures_r2SCAN": {"about": "The atoms are those nearest the guest, in Å from it, with z along the fault's normal.", "cell_ang": [[12.614, -7.283, 0.0], [0.0, 14.566, 0.0], [0.0, 0.0, 34.347]], "at_a_height_of_-1.29_ang": ["Si 0.000 0.000 0.000", "P 1.886 1.087 -0.769", "P 0.001 -2.178 -0.768", "P -1.886 1.088 -0.769", "P 0.000 -0.001 2.316", "In -2.049 1.182 -3.404", "In 2.053 1.182 -3.403", "In 0.002 -2.369 -3.403", "In 2.044 3.614 0.024", "In -4.151 -0.040 0.024", "In -2.042 3.614 0.024", "In 2.094 1.209 3.377", "In 4.153 -0.040 0.024", "In -2.108 -3.578 0.024", "In -0.001 -2.418 3.377", "In 2.110 -3.578 0.024", "In -2.095 1.208 3.377"], "at_the_reference": ["Si 0.000 0.000 0.000", "P -0.001 0.000 2.304", "P 1.886 1.089 -0.770", "P -0.001 -2.178 -0.769", "P -1.886 1.089 -0.769", "In -2.097 -1.210 3.366", "In 2.096 -1.210 3.366", "In 0.000 2.420 3.366", "In 2.048 1.184 -3.407", "In -0.001 -2.366 -3.406", "In -2.050 1.183 -3.406", "In 4.153 -0.030 0.015", "In 2.102 -3.582 0.015", "In 2.049 3.613 0.016", "In -2.104 -3.581 0.015", "In -4.154 -0.030 0.015", "In -2.051 3.613 0.016"]}, "run_times": ["r²SCAN relaxation of the perfect crystal, in VASP (2 atoms): 128 s on 16 vCPUs (AMD EPYC).", "r²SCAN relaxation of a fault, with single points of it and of the perfect crystal, in VASP, 2 runs (20 to 40 atoms): 197 to 671 s each on 32 vCPUs (AMD EPYC).", "a search of a guest's sites and forms on the learned potential PET-MAD (240 atoms): 174 s on 16 vCPUs (AMD EPYC).", "r²SCAN runs of the wide cell without a guest, in VASP, 2 runs (240 atoms): 1,006 to 3,933 s each on 32 vCPUs (AMD EPYC).", "r²SCAN relaxation and single point of a guest at one site, in VASP, 5 runs (240 atoms): 2,419 to 4,871 s each on 32 vCPUs (AMD EPYC, Intel Xeon).", "HSE06 single points on r²SCAN's structures, in VASP, 3 runs (240 atoms): 5,260 to 6,187 s each on 32 vCPUs (AMD EPYC, Intel Xeon).", "PBEsol search for the perfect crystal's volume, in VASP (2 atoms): 20 s on 16 vCPUs (AMD EPYC).", "PBEsol single points on r²SCAN's structures, in VASP, 3 runs (240 atoms): 370 to 630 s each on 32 vCPUs (AMD EPYC, Intel Xeon)."]}